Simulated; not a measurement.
{"property": "segregation of a dopant, solute or vacancy to a planar fault", "host": "Ge", "host_structure": "diamond-cubic", "fault": "intrinsic stacking fault on (1 1 1)", "guest": "Sb on a site of Ge, at a charge of +1", "series": ["Guests on sites of Ge at the intrinsic stacking fault on (1 1 1) in diamond-cubic Ge"], "definition": "A segregation energy is that of the cell with the guest at a site, less that with it at the reference, 12.7 Å from the fault's middle. A negative one means that the fault binds the guest. The cell has a uniform background of opposite charge, and no free carriers. The record is for this charge alone, which needn't be the stable one.", "method": "r²SCAN in VASP 6.6.1, with plane waves and PAW, in a fixed periodic cell of 192 sites, in which the faults lie 26 Å apart and the guest 13.9 Å from its images. The learned potential PET-MAD, which knows no charge, relaxed 20 starts, with the guest or its neighbours pushed off each site. r²SCAN relaxed every atom, from each ideal site, shaken and without symmetry. It took the PAW files Ge and Sb_GW, and our own optimiser moved the atoms. Any Bader charges are critic2's, on VASP's grid, and any moments are within the PAW spheres. The plane waves had a cutoff of 350 eV, with Gaussian smearing of 0.01 eV, and energies are taken to zero width. The k-mesh was 2×2×1, shifted off Γ. Each final structure was run with and without spin, unless it had closed shells and a gap of over 0.4 eV, and the lower state kept. HSE06 and PBEsol repeated the main sites as single points on r²SCAN's structures, at 350 and 350 eV. The structures were scaled by 1.004 for PBEsol, which brings the pure host to that functional's own volume. HSE06 began from r²SCAN's spin, at the one k-point (¼, ¼, ¼) and with a coarser grid for the orbitals, and its energies add r²SCAN's change from those to its own mesh and grid. There is no spin–orbit coupling, and no vibration or temperature. Neighbours are listed out to 3.00 Å, or to 1.22 times the nearest one's distance if that is more. The clean fault's and the perfect crystal's values are from smaller cells, with their own meshes and cutoffs. VASP's warning BRMIX is harmless where it comes from starting a charged cell with neutral atoms' densities.", "known_errors": "No segregation energy has been checked against a measurement. Wider or longer cells moved ten guests' energies by 0.003 eV (3%) on average, and at most by 0.019. A search with about three times the starts, and harder shakes, changed one of 32 cases drawn at random by over 0.01 eV: an interstitial H, by 0.08. None of those guests had a lone pair. Any checks and tests that are quoted were made in another program, our DFT code, on like cells. On 33 cases in semiconductors, the two programs' segregation energies differed on average by 0.005 eV (2%) in r²SCAN and 0.004 (2%) in HSE06, and at most by 0.04 of 1.5 eV.", "segregation_energy_on_the_site_nearest_the_fault's_middle_eV": {"r2SCAN": -0.068, "HSE06": -0.059, "PBEsol": -0.066}, "agreement": "The methods agree on the sign. They span 0.009, or 14% of their mean size.", "sites": [{"height_ang": -0.41, "segregation_energy_eV": {"r2SCAN": -0.068, "HSE06": -0.059, "PBEsol": -0.066}, "r2SCAN": {"without_the_guest": {"stacking": "hexagonal", "neighbours_ang": "3 Ge at 2.462, 1 Ge at 2.476"}, "neighbours_ang": "3 Ge at 2.637, 1 Ge at 2.652", "move_off_the_site_ang": 0.0, "bader_charge_e": 0.0, "gap_on_a_mesh_that_misses_the_band_edges_eV": 0.85}}, {"height_ang": -2.89, "segregation_energy_eV": {"r2SCAN": -0.044, "HSE06": -0.037, "PBEsol": -0.041}, "r2SCAN": {"without_the_guest": {"stacking": "hexagonal", "neighbours_ang": "3 Ge at 2.460, 1 Ge at 2.476"}, "neighbours_ang": "3 Ge at 2.637, 1 Ge at 2.649", "move_off_the_site_ang": 0.0, "bader_charge_e": 0.0, "gap_on_a_mesh_that_misses_the_band_edges_eV": 0.86}}, {"height_ang": -3.71, "segregation_energy_eV": {"r2SCAN": -0.022}, "r2SCAN": {"without_the_guest": {"stacking": "cubic", "neighbours_ang": "4 Ge at 2.460"}, "neighbours_ang": "4 Ge at 2.634", "move_off_the_site_ang": 0.0, "bader_charge_e": 0.0, "gap_on_a_mesh_that_misses_the_band_edges_eV": 0.85}}, {"height_ang": -10.27, "segregation_energy_eV": {"r2SCAN": 0.0}, "r2SCAN": {"without_the_guest": {"stacking": "cubic", "neighbours_ang": "4 Ge at 2.459"}, "neighbours_ang": "4 Ge at 2.634", "move_off_the_site_ang": 0.0, "bader_charge_e": 0.0, "gap_on_a_mesh_that_misses_the_band_edges_eV": 0.81}}, {"height_ang": -12.73, "role": "the reference", "stands_at_eV": 0.0, "r2SCAN": {"without_the_guest": {"stacking": "cubic", "neighbours_ang": "4 Ge at 2.459"}, "neighbours_ang": "4 Ge at 2.634", "move_off_the_site_ang": 0.0, "bader_charge_e": 0.0, "gap_on_a_mesh_that_misses_the_band_edges_eV": 0.81}}], "clean_fault_r2SCAN": {"energy_mJ_per_m2": 77.3, "expansion_along_the_normal_ang": 0.038, "volume_for_each_site_ang3": 22.94}, "perfect_crystal_r2SCAN": {"space_group": "Fd-3m (227)", "unstrained_cell_to_which_the_indices_refer": {"a_ang": 5.68, "b_ang": 5.68, "c_ang": 5.68, "alpha": 90.0, "beta": 90.0, "gamma": 90.0}, "bulk_modulus_at_fixed_shape_and_sites_GPa": 73, "unstrained_gap_on_its_own_denser_mesh_eV": 0.37}, "structures_r2SCAN": {"about": "The atoms are those nearest the guest, in Å from it, with z along the fault's normal.", "cell_ang": [[12.049, -6.957, 0.0], [0.0, 13.913, 0.0], [0.0, 0.0, 26.272]], "at_a_height_of_-0.41_ang": ["Sb 0.000 0.000 0.000", "Ge 2.150 1.240 0.889", "Ge 0.000 -2.483 0.890", "Ge -2.150 1.241 0.890", "Ge 0.001 0.000 -2.652", "Ge -4.059 -0.013 -0.005", "Ge -2.040 -3.510 -0.006", "Ge -2.017 3.524 -0.006", "Ge 2.020 3.523 -0.006", "Ge 4.061 -0.013 -0.006", "Ge 2.042 -3.510 -0.006", "Ge -2.043 1.179 -3.324", "Ge 2.043 1.179 -3.325", "Ge -0.001 -2.360 -3.325", "Ge 2.024 1.168 3.356", "Ge 0.001 -2.336 3.356", "Ge -2.022 1.168 3.356", "Ge 0.001 0.000 4.130"], "at_the_reference": ["Sb 0.000 0.000 0.000", "Ge 2.148 1.241 -0.883", "Ge 0.000 -2.482 -0.883", "Ge 0.000 0.000 2.635", "Ge -2.150 1.241 -0.884", "Ge 2.018 3.522 0.010", "Ge 4.059 -0.013 0.010", "Ge -2.041 -3.508 0.010", "Ge 2.041 -3.508 0.010", "Ge -4.059 -0.013 0.010", "Ge -2.018 3.522 0.010", "Ge -2.042 -1.178 3.311", "Ge 2.044 -1.179 3.310", "Ge 0.000 2.360 3.310", "Ge 2.018 1.165 -3.332", "Ge 0.000 -2.331 -3.332", "Ge -2.020 1.165 -3.333"]}, "run_times": ["r²SCAN relaxation of the perfect crystal, in VASP (2 atoms): 169 s on 16 vCPUs (AMD EPYC).", "r²SCAN relaxation of a fault, with single points of it and of the perfect crystal, in VASP (16 atoms): 243 s on 32 vCPUs (AMD EPYC).", "a search of a guest's sites and forms on the learned potential PET-MAD (192 atoms): 106 s on 16 vCPUs (AMD EPYC).", "r²SCAN runs of the wide cell without a guest, in VASP, 2 runs (192 atoms): 839 to 1,916 s each on 32 vCPUs (AMD EPYC, Intel Xeon).", "r²SCAN relaxation and single point of a guest at one site, in VASP, 5 runs (192 atoms): 1,273 to 1,954 s each on 32 vCPUs (AMD EPYC).", "HSE06 single points on r²SCAN's structures, in VASP, 3 runs (192 atoms): 2,772 to 3,248 s each on 32 vCPUs (AMD EPYC).", "PBEsol search for the perfect crystal's volume, in VASP (2 atoms): 15 s on 16 vCPUs (AMD EPYC).", "PBEsol single points on r²SCAN's structures, in VASP, 3 runs (192 atoms): 253 to 365 s each on 32 vCPUs (AMD EPYC)."]}